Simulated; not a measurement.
{"reaction": "TaH(CH3)2Cl2 + H2 → TaH2(CH3)Cl2 + CH4", "what": "Hydrogenolysis in the gas: one H of H2 takes the place of CH3 on Ta, and that leaves with the other.", "about": "One reaction of two uncharged molecules in the gas. The first is a precursor for atomic layer or chemical vapour deposition, a fragment of one or the product of its earlier exchanges, and the other a co-reactant, etchant, by-product or radical that it may meet. Such reactions run where doses overlap, and are only analogues of those on a surface. The reaction was listed by rule, so the same pair may react faster in another way, and its molecules may never have been made. Each is taken as a monomer, though some, such as BH3 and many of Al's, dimerise. Formulas show which atoms are joined, and no multiple bonds.", "method": {"program": "PySCF 2.15.1, in Gaussian basis sets with density fitting. Elements beyond Kr have scalar-relativistic core potentials, and lighter ones no relativity.", "search": "The learned potential OrbMol-v2 searched each molecule's shapes, conformers and spins. It sought the path from random guesses with the bonds half made, and by drawing the free molecules together, and followed each saddle down on both sides. Isomers of one complex are taken to interconvert freely.", "structures": "The lowest few forms of each molecule and the lowest path's saddles were relaxed in ωB97X-D3(BJ), in def2-TZVP with def2-SVP on C and H. So were that path's intermediates, and the reactants' complex and the deepest one where the potential binds them by over 34 kJ/mol, in one whole spin. That functional also gave the harmonic vibrations (by finite differences), the dipoles, the Mayer bond orders and the Hirshfeld charges, whose free atoms are spherical, spin-restricted Hartree–Fock ones.", "energies": "Single points on those structures in def2-TZVPD, with no counterpoise correction. ωB97M-V is the main method, and each molecule has the spin that is lowest in it. Open shells are unrestricted, and so is a singlet saddle, pair's complex or molecule with a partly filled d shell, where ωB97X-D3(BJ) finds that lower. Those states were tested for stability only in that functional, from which the others start. The d⁰ molecules of Cr, Ru and Os were tested too, unless a doubt says otherwise, but are taken as open shells only where all four functionals prefer that by 8 kJ/mol or more, since exact exchange favours it. Other singlet molecules are restricted and untested. r²SCAN has no exact exchange, and usually puts barriers too low. Spin–orbit coupling is left out, but for the levels of free O, OH and halogen atoms, which are from separate first-order PBE0 runs in our DFT code.", "CCSD(T)": "On restricted Hartree–Fock orbitals with a frozen core, in def2-TZVPP, plus MP2's change on going to def2-QZVPP. It isn't extrapolated to a complete basis. Transition metals' outer s and p shells, and the d shells of Ga to Br and In to I, are correlated in these valence bases with no counterpoise correction, which overbinds their saddles and complexes (by up to 26 kJ/mol, or 39%, in a few tests in MP2).", "thermal_terms": "Ideal gases at 1 bar, of rigid rotors with unscaled harmonic vibrations, each in one conformer. The entropy of modes under about 100 cm⁻¹ is damped by Grimme's formula. All the methods share these terms.", "rates": "Transition-state theory from the free reactants over each saddle, with Eckart's tunnelling. That is in series with their meeting, as hard spheres 5 Å across, and with the products' parting, by detailed balance with such a meeting (or for a single product, with its falling apart at kT/h). They're forward rates, in the limit of high pressure, with any complex in a steady state. An error of 10 kJ/mol changes one eightfold at 300 °C. The shared entropies' error can be tenfold too, and isn't in the spread."}, "known_errors": ["Against measurements on small molecules, ωB97M-V missed three of our five marks. Its reaction enthalpies are off by 7 kJ/mol on average (8%) in 27 cases with no transition metal, which passed, and by 20 (24%) in 14 with one, which missed. Its 16 rates of abstraction are off threefold on average, which passed. Its 12 other rates are off twentyfold, and their changes between like cases by 106%, which missed. The worst are its only two of transition metals: Ti(NMe2)4 with NH3 is ten million times too slow, for no known reason, and Fe(CO)4 with H2, which changes spin, 20,000 times too fast. Its 20 activation energies are off by 7 kJ/mol (42%), which missed. In that order CCSD(T), which lacks that Ti case, is off by 6%, 16%, elevenfold, eightfold and 21%. Four more cases have no calculated rate. Nearly all the rates are of silanes and germanes, and none is of Mo, W, Ru, Rh or Ir, nor of an exchange between centres, a silylation, an addition to an oxo or a transfer of O.", "In 47 random cases with a rate, most of them small, a separate search from other random starts gave one over ten times higher in 1 (2%), by 300,000 times, and over ten times lower in 2.", "DFT refines only the potential's lowest saddle for a stage, unless that fails. "], "molecules": {"TaH(CH3)2Cl2": {"spin": "singlet", "reacting_bonds": ["Ta–C 2.13 Å, order 1.10"], "charges_e": ["Ta +0.63"], "dipole_D": 1.78, "symmetry_number": 2}, "H2": {"spin": "singlet", "reacting_bonds": ["H–H 0.76 Å, order 1.00"], "dipole_D": 0.0, "symmetry_number": 2}, "TaH2(CH3)Cl2": {"spin": "singlet", "reacting_bonds": ["Ta–H 1.75 Å, order 0.99"], "charges_e": ["Ta +0.59"], "dipole_D": 1.86, "symmetry_number": 2}, "CH4": {"spin": "singlet", "reacting_bonds": ["H–C 1.10 Å, order 1.00"], "dipole_D": 0.0, "symmetry_number": 12}}, "reaction_enthalpy_at_298_K_kJ_mol": {"ωB97M-V": -9.3, "PW6B95-D3(BJ)": -10.0, "PBE0-D3(BJ)": -8.7, "r²SCAN-D4": -4.6, "CCSD(T)": -6.6, "range": "5.4 kJ/mol, of values near zero", "signs": "agree"}, "of_which_zero_point_kJ_mol": 17.4, "reaction_entropy_at_298_K_J_mol_K": 18.1, "ωB97M-V_reaction_free_energy_at_1_bar_kJ_mol": {"100 °C": -16.0, "200 °C": -17.3, "300 °C": -18.2, "400 °C": -18.8}, "paths": [{"whole_spin": "singlet", "tries": 192, "path": "The lowest found. A lower one may exist.", "stages": [{"saddle_between": "the reactants' complex and the products' complex, by descents in DFT", "imaginary_mode_cm-1": "855i", "enthalpy_over_the_free_reactants_at_298_K_kJ_mol": {"ωB97M-V": 92.2, "PW6B95-D3(BJ)": 89.7, "PBE0-D3(BJ)": 76.8, "r²SCAN-D4": 84.3, "CCSD(T)": 87.7, "range": "15.4 kJ/mol, 18% of their mean size", "signs": "agree"}, "of_which_zero_point_kJ_mol": 21.9, "entropy_at_298_K_J_mol_K": -128.3, "parting": ["Ta–C 2.37 Å, order 0.70", "H–H 0.96 Å, order 0.41"], "forming": ["Ta–H 1.88 Å, order 0.50", "H–C 1.49 Å, order 0.28"], "other_bonds_between_the_two": ["Ta–H 1.88 Å, order 0.30"], "charge_on_the_first_reactants_atoms_e": -0.04, "structure_Å": "Ta 0.00 0.00 0.00; C -2.02 -0.05 0.75; H -2.36 0.91 1.16; H -2.18 -0.84 1.51; H -2.63 -0.29 -0.14; C 0.20 0.61 2.28; H 1.13 0.84 2.82; H -0.13 -0.38 2.63; H -0.56 1.36 2.55; Cl -0.19 1.52 -1.73; Cl -0.18 -2.01 -1.09; H 1.41 -0.82 0.66; H 1.04 1.08 1.14; H 1.41 1.21 0.27"}]}], "rates": {"°C": [100, 200, 300, 400], "log10_rate_constant_cm3_per_molecule_and_s": {"ωB97M-V": [-25.8, -23.0, -21.1, -19.8], "PW6B95-D3(BJ)": [-25.4, -22.7, -20.9, -19.6], "PBE0-D3(BJ)": [-23.6, -21.3, -19.7, -18.6], "r²SCAN-D4": [-24.7, -22.1, -20.4, -19.2], "CCSD(T)": [-25.1, -22.5, -20.7, -19.5], "range": [2.2, 1.7, 1.4, 1.2]}, "ωB97M-V_log10_chance_per_collision": [-17.0, -14.2, -12.4, -11.2], "ωB97M-V_limited_at_300_°C_by": "a saddle", "ωB97M-V_tunnelling_factor_at_the_highest_saddle": [1.7, 1.4, 1.2, 1.2]}, "run_times": ["search over shapes, conformers and spins, with the learned potential OrbMol-v2, 4 runs (2 to 12 atoms): 9 to 26 s each on 4 vCPUs (AMD EPYC, Intel Xeon).", "ωB97X-D3(BJ) relaxations and vibrations, and single points in four functionals, in PySCF, 3 runs (9 to 12 atoms): 304 to 526 s each on 8 vCPUs (AMD EPYC).", "ωB97X-D3(BJ) relaxations and vibrations, and single points in four functionals, in PySCF, 2 runs (2 to 5 atoms): 8 to 15 s each on 4 vCPUs (AMD EPYC).", "search for a reaction's path, with the learned potential OrbMol-v2, 2 runs (14 atoms): 335 to 574 s each on 16 vCPUs (AMD EPYC, Intel Xeon).", "ωB97X-D3(BJ) saddle search and vibrations, and single points in four functionals, in PySCF (14 atoms): 880 s on 8 vCPUs (AMD EPYC).", "CCSD(T) in a triple-zeta basis, and MP2 in that and a quadruple-zeta one, in PySCF, 2 runs (12 to 14 atoms): 1,436 to 2,808 s each on 16 vCPUs (AMD EPYC).", "CCSD(T) in a triple-zeta basis, and MP2 in that and a quadruple-zeta one, in PySCF, 2 runs (2 to 5 atoms): 4 to 7 s each on 4 vCPUs (AMD EPYC).", "search for forms with the ligands in other places, with the learned potential OrbMol-v2 (9 atoms): 32 s on 4 vCPUs (AMD EPYC).", "CCSD(T) in a triple-zeta basis, and MP2 in that and a quadruple-zeta one, in PySCF (9 atoms): 543 s on 8 vCPUs (AMD EPYC)."]}